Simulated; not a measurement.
{"formula": "Mg5AgIn4", "space_group": "P4/mmm", "property": "plasma frequency and Fermi velocity", "method": {"name": "r²SCAN", "program": "The DFT code and BoltzTraP2 26.3.1", "known_error": "In our tests on 28 metals, its plasma frequencies missed the measured ones by 13% in the median and were mostly too high, most of all in the magnets Fe and FeSn, at 1.7 and 2.6 times the measured."}, "notes": ["BoltzTraP2 interpolated the bands from 1554 irreducible k-points. The sums over the Fermi surface are at 300 K, without spin–orbit coupling. The plasma frequency is Drude's, unscreened. All electrons are taken to have one mean free path λ, which isn't calculated. Correlations that make electrons heavier are left out."], "caution": "The crystal's structure or ground state is in some doubt; see the notes after the results.", "structure": {"cell": {"a": 3.231, "c": 20.891}, "sites": [["Mg", "1a", 0, 0, 0], ["Mg", "2g", 0, 0, 0.2094], ["Mg", "2g", 0, 0, 0.4173], ["Ag", "1d", 0.5, 0.5, 0.5], ["In", "2h", 0.5, 0.5, 0.1046], ["In", "2h", 0.5, 0.5, 0.313]], "relaxed_in": "r²SCAN", "starting_structure": "a guess, made by putting other elements into another crystal's structure, and relaxing or resizing it with learned potentials"}, "values": {"plasma_frequency_eV": 7.92, "rms_fermi_velocity_1e5_m_per_s": 12.0, "resistivity_times_mean_free_path_1e-16_ohm_m2": 10.1, "lowest_plasma_frequency_eV": 7.04, "highest_plasma_frequency_eV": 8.32, "resistivity_times_mean_free_path_along_best_axis_1e-16_ohm_m2": 9.47, "resistivity_times_mean_free_path_along_worst_axis_1e-16_ohm_m2": 11.5}, "ground_state": {"method": "r²SCAN", "program": "dft", "energy_above_hull_meV_per_atom": 10, "magnetic_order": "none"}, "notes_on_the_results": {"notes": ["The plasma frequency is 8.32 eV in the ab plane and 7.04 along c, with a root mean square of 7.92. On their own k-mesh, these sums have 0.37 states per eV and atom at the Fermi level.", "The resistivity times λ is 9.47 × 10⁻¹⁶ Ω m² in the ab plane and 11.5 along c, with a harmonic mean of 10.1.", "The remaining notes are on the crystal's structure and ground state.", "Learned potentials relaxed some other structures of this formula and put them higher, and DFT didn't calculate them, so one may still be lower."]}, "run_times": {"this_property": ["r²SCAN single point with band energies (10 atoms, 196 k-points, bands at 56 k-points): 18 s on 4 vCPUs (AMD EPYC).", "r²SCAN single point with band energies, 8 runs (10 atoms, 196 k-points): from 9 s (bands at 120 k-points) to 37 s (bands at 1,554 k-points) on 16 vCPUs (AMD EPYC), summing to 2.6 min.", "BoltzTraP2, band interpolation and Boltzmann transport, 5 runs (10 atoms, 8 bands): from 13 s (120 irreducible k-points) to 28 s (1,554 irreducible k-points) on 4 vCPUs (AMD EPYC), summing to 97 s.", "Together these used 49 vCPU-minutes."]}}